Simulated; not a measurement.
{"property": "cleavage with guests", "host": "Ir", "host_structure": "fcc", "plane": "(1 1 1)", "guest": "V on Ir sites", "coverage": "3.91 per nm², which is 1 in 4 of the plane's own cells", "series": ["The cleavage of fcc Ir on (1 1 1), with guests on Ir sites, 1 in 4 cells", "The cleavage of fcc Ir on (1 1 1), with V on Ir sites"], "definition": "The guests lie in an ordered sheet at the cut. The work of separation is the energy to part the crystal at a cut, per unit area, and so is the sum of the two new faces' energies. The rigid one moves the two sides apart with no atom relaxed, and the traction is its slope with the opening. The relaxed work's change for each guest is the guest's energy on the new face less that in the crystal, which is the segregation energy in Rice and Wang's theory of embrittlement. A negative one weakens the crystal. The number of guests is fixed, as in a fast fracture, and every cell is neutral. The relaxed work takes them from their lowest form in the crystal to their lowest on a face, and the rigid one parts the crystal as it has relaxed around them. The rigid values are those of one cut. The cut one layer further along, or one that leaves the guests on the other half, can be weaker. Other defects of the same atoms in the crystal, such as an interstitial guest beside a vacancy, weren't searched, and may be lower. The z axis is the plane's normal, so a slab's upper face is (1 1 1).", "method": "r²SCAN in VASP 6.6.1 (a patched build), on 28 sites that are 15.5 Å thick, in a cell of 5.44 × 5.44 Å at 60°, with about 12.5 Å of vacuum once they're apart. The learned potential PET-MAD ranked the plane's cuts, of which r²SCAN's lowest was taken, and searched the clean faces for a reconstruction in this cell. It then relaxed the guest from the faces' outermost Ir sites, and from each sort of Ir site in the crystal, in 22 relaxations. r²SCAN relaxed the lowest forms, and every value and structure here is DFT's. In the crystal the plane's lattice and the cell's lean were held, and its height relaxed on the coarser mesh, so the traction at no opening isn't quite zero. The guest started from 6 and 2 μB, which VASP spreads over all its valence electrons, so that its d shell gets under half. In the guest's relaxations, the host's own atoms were given moments only on a face whose clean form has some. Proposed forms in which a layer peels off, or a whole dense plane of a clean face slides onto other sites, were left out, since in a metastable crystal they begin another phase. The slab's middle, with 4 of its atoms, was held as in the crystal. The rest was relaxed on 25 k-points, and the energy is on 75 k-points, with Methfessel–Paxton smearing of 0.16 eV and, where its faces differ, a dipole correction. A relaxation had that only if the slab has a gap and its two vacuum levels differ by over 1 eV. The closed cell has the same points in the plane, and its cut was opened by lengthening its third vector, with fewer points along that as it opens, which can move the curve's tail by up to 3% of the work. All values are from plane waves to 600 eV and the PAW datasets Ir_sv_GW and V_sv_GW. Stresses were corrected for the basis's Pulay stress. Moments, parallel on each face, were tried on any d elements among the atoms that lose bonds. A magnetic state is given if it's over 4 meV lower, so where moments are just setting in, a traction can be too high by a few per cent of the peak. PBEsol, RPBE and r²SCAN+rVV10 repeated the key energies, and the traction at r²SCAN's peak, as single points on its structures, strained to their own lattices, but for r²SCAN+rVV10, which is on r²SCAN's. The other functionals had the starting moments of r²SCAN's magnetic states, and tried no others. Bader's charges are from critic2. Neighbours are listed out to 3.32 Å, or to 1.22 times the nearest one's distance if that is more, and gaps are those on the k-mesh. There is no spin–orbit coupling, zero-point motion or temperature.", "known_errors": "On the cases calculated so far, the main method missed its check against published measurements, most of them taken from abstracts or at second hand: against solutes' measured enthalpies of segregation to elements' surfaces, the sign was right in 63 of 69. The size was off by 85% (0.33 eV) at the median of 30, and typically 1.7 times the measured one, and the order was right in 87% of the pairs whose measurements differ by over 30%. In a few tests, a finer k-mesh, a thicker slab or single points in a second code, our DFT code, moved a guest's change in the relaxed work by about 0.01 eV, or under 1% of its cell's work. A harder search of 9 random cases moved none by over 0.01 eV. Those forms are included, but a face, or a guest on a site, may have a lower one too. The changes in the rigid work and the traction depend far more on the guest's form, and on how it lies to the cut: with N in AlN, two equally low forms give the first as 0.0 and −1.0 eV. ", "doubts": ["Some of these results are doubtful; see the notes after them."], "change_in_the_relaxed_work_eV_per_guest": {"r2SCAN": 0.55, "PBEsol": 0.54, "RPBE": 0.55, "r2SCAN+rVV10": 0.49}, "agreement_on_that_change": "The methods agree on the sign. They span 0.06 eV, or 11% of their mean size.", "change_in_the_relaxed_work_percent": {"r2SCAN": 6.8, "PBEsol": 6.4, "RPBE": 8.2, "r2SCAN+rVV10": 5.2}, "change_in_the_rigid_work_eV_per_guest": {"r2SCAN": 0.66, "PBEsol": 0.68, "RPBE": 0.69, "r2SCAN+rVV10": 0.62}, "change_in_the_peak_traction_percent": {"r2SCAN": 3.6, "PBEsol": 3.6, "RPBE": 4.5, "r2SCAN+rVV10": 3.2}, "agreement_on_the_traction's_change": "The methods agree on the sign. They span 1.3 percentage points, or 35% of their mean size.", "relaxed_work_of_separation_J_per_m2": {"with_guests": {"r2SCAN": 5.38, "PBEsol": 5.67, "RPBE": 4.49, "r2SCAN+rVV10": 6.21}, "clean": {"r2SCAN": 5.04, "PBEsol": 5.33, "RPBE": 4.15, "r2SCAN+rVV10": 5.9}}, "peak_traction_GPa": {"with_guests": {"r2SCAN": 44.0, "PBEsol": 46.4, "RPBE": 39.0, "r2SCAN+rVV10": 46.5}, "clean": {"r2SCAN": 42.5, "PBEsol": 44.7, "RPBE": 37.3, "r2SCAN+rVV10": 45.1}}, "cut": {"bonds_broken_in_the_cell": "12 Ir–Ir of 2.72 Å", "outermost_atoms": "4 Ir on both faces", "gap_between_its_atomic_planes_ang": 2.22}, "perfect_crystal_r2SCAN": {"space_group": "Fm-3m (225)", "conventional_cell_to_which_the_indices_refer": {"a_ang": 3.843}, "atoms": [{"element": "Ir", "neighbours_ang": "12 Ir at 2.718", "bader_charge_e": 0.0}]}, "guest_in_the_crystal_r2SCAN": {"distance_from_the_cut's_middle_ang": 1.09, "neighbours_ang": "6 Ir at 2.683, 6 Ir at 2.718", "bader_charge_e": 1.39, "expansion_along_the_normal_on_the_coarser_mesh_ang": 0.0, "that_on_the_finer_mesh_estimated_from_its_remaining_stress_ang": -0.03, "starts_on_the_coarser_mesh": [{"start": "one of the search's, from 6 μB on the guest", "ended": "as the one given"}, {"start": "one of the search's, from 2 μB on the guest", "energy_eV": 0.0}], "structure": {"cell_ang": [[5.435, 0.0, 0.0], [2.718, 4.707, 0.0], [-2.718, -1.569, 15.535]], "atoms_ang": ["Ir 1.359 0.785 1.098", "Ir 2.718 1.569 3.316", "Ir 4.077 2.354 5.548", "Ir 5.435 3.138 7.771", "Ir 6.794 3.923 9.958", "Ir 8.162 4.712 12.241", "Ir 2.727 3.133 1.074", "Ir 4.077 3.922 3.316", "Ir 5.435 4.708 5.545", "Ir 6.794 5.492 7.771", "Ir 8.154 6.276 10.000", "Ir 9.512 7.051 12.241", "Ir 10.871 7.845 14.425", "Ir 4.077 0.795 1.074", "Ir 5.435 1.569 3.316", "Ir 6.794 2.353 5.545", "Ir 8.154 3.138 7.771", "Ir 9.512 3.923 10.000", "Ir 10.862 4.712 12.241", "Ir 12.230 5.492 14.425", "Ir 5.427 3.133 1.074", "Ir 6.794 3.923 3.358", "Ir 8.154 4.708 5.545", "Ir 9.512 5.492 7.768", "Ir 10.871 6.276 10.000", "Ir 12.230 7.061 12.217", "Ir 13.589 7.845 14.425", "V 9.512 5.492 14.425"]}}, "guest_on_a_face_r2SCAN": {"face": "upper", "height_over_the_host's_outermost_atom_ang": -0.04, "neighbours_ang": "3 Ir at 2.614, 6 Ir at 2.718", "bader_charge_e": 1.32, "moment_muB": 0.81, "work_function_eV": {"upper_face": 5.4, "lower_face": 5.53}, "moment_muB_per_cell": 0.12, "starts_on_the_coarser_mesh": [{"start": "one of the search's, from 6 μB on the guest", "ended": "as the one given"}, {"start": "one of the search's, from 2 μB on the guest", "energy_eV": 0.0}], "structure": {"cell_ang": [[5.435, 0.0, 0.0], [2.718, 4.707, 0.0], [0.0, 0.0, 25.8]], "atoms_ang": ["Ir 1.359 0.784 6.298", "Ir 2.719 1.569 8.462", "Ir 4.077 2.353 10.682", "Ir 5.436 3.138 12.907", "Ir 6.795 3.922 15.081", "Ir 8.167 4.714 17.376", "Ir 2.719 3.137 6.302", "Ir 4.077 3.921 8.462", "Ir 5.437 4.706 10.673", "Ir 6.795 5.491 12.907", "Ir 8.154 6.276 15.144", "Ir 9.512 7.045 17.376", "Ir 10.887 7.836 19.513", "Ir 4.077 0.785 6.302", "Ir 5.435 1.569 8.462", "Ir 6.795 2.354 10.673", "Ir 8.154 3.138 12.907", "Ir 9.512 3.923 15.144", "Ir 10.858 4.714 17.376", "Ir 12.230 5.510 19.513", "Ir 5.435 3.137 6.302", "Ir 6.795 3.922 8.463", "Ir 8.153 4.706 10.673", "Ir 9.512 5.491 12.907", "Ir 10.871 6.276 15.144", "Ir 12.230 7.060 17.375", "Ir 13.573 7.836 19.513", "V 9.512 5.491 19.478"]}}, "clean_slab_r2SCAN": {"work_function_eV": 5.52, "largest_move_from_the_crystal's_sites_ang": 0.06}, "rigid_opening_with_guests_r2SCAN": {"columns": ["opening_ang", "energy_J_per_m2", "traction_GPa", "largest_moment_muB"], "rows": ["0 | 0.0 | 0.84 | –", "0.25 | 0.58 | 38.2 | –", "0.45 | 1.415 | 44.0 | 0.96", "0.65 | 2.277 | 41.1 | 1.07", "0.9 | 3.205 | 32.9 | 1.14", "1.4 | 4.434 | 17.1 | 1.18", "2.2 | 5.222 | 4.89 | 1.17", "apart | 5.533 | – | 1.13"]}, "rigid_opening_clean_r2SCAN": {"columns": ["opening_ang", "energy_J_per_m2", "traction_GPa"], "rows": ["0 | 0.0 | 0.13", "0.25 | 0.559 | 36.9", "0.45 | 1.374 | 42.5", "0.65 | 2.193 | 38.8", "0.9 | 3.059 | 30.3", "1.4 | 4.162 | 15.0", "2.2 | 4.844 | 4.21", "apart | 5.117 | –"]}, "notes_on_the_results": {"doubts": ["From either of two starts, a single point for PBEsol's value kept under half the moments of the state that it repeats, so it may be another magnetic state's.", "From either of two starts, a single point for RPBE's value kept under half the moments of the state that it repeats, so it may be another magnetic state's."]}, "run_times": ["r²SCAN relaxation of the crystal, in VASP (1 atoms): 229 s on 16 vCPUs (AMD EPYC).", "a search of cuts and their faces on the learned potential PET-MAD (7 atoms): 72 s on 16 vCPUs (Intel Xeon).", "r²SCAN relaxation of a slab, in VASP (7 atoms): 129 s on 16 vCPUs (AMD EPYC).", "r²SCAN trial of moments, in VASP (7 atoms): 237 s on 16 vCPUs (Intel Xeon).", "r²SCAN relaxation of a slab, from a shake, in VASP (7 atoms): 463 s on 16 vCPUs (Intel Xeon).", "a search of faces in a wider cell on the learned potential PET-MAD (28 atoms): 228 s on 16 vCPUs (AMD EPYC).", "r²SCAN relaxation of a slab, in VASP, 4 runs (28 atoms): 318 to 2,739 s each on 32 vCPUs (AMD EPYC).", "r²SCAN trial of moments, in VASP, 5 runs (28 atoms): 802 to 1,512 s each on 32 vCPUs (AMD EPYC).", "r²SCAN relaxation of a slab, from a shake, in VASP (28 atoms): 2,228 s on 32 vCPUs (AMD EPYC).", "a search of a guest's sites on the learned potential PET-MAD (28 atoms): 60 s on 16 vCPUs (Intel Xeon).", "r²SCAN single point of the closed cell, in VASP, 3 runs (28 atoms): 291 to 909 s each on 32 vCPUs (AMD EPYC, Intel Xeon).", "r²SCAN single point of a slab, in VASP, 4 runs (28 atoms): 867 to 4,576 s each on 32 vCPUs (AMD EPYC, Intel Xeon).", "r²SCAN single point of a partly opened cut, in VASP, 12 runs (28 atoms): 610 to 6,251 s each on 32 vCPUs (AMD EPYC, Intel Xeon).", "PBEsol relaxation of the crystal, in VASP (1 atoms): 30 s on 16 vCPUs (AMD EPYC).", "PBEsol single point of the closed cell, in VASP, 2 runs (28 atoms): 295 to 556 s each on 32 vCPUs (AMD EPYC).", "PBEsol single point of a slab, in VASP, 6 runs (28 atoms): 320 to 2,068 s each on 32 vCPUs (AMD EPYC, Intel Xeon).", "PBEsol single point of a partly opened cut, in VASP, 3 runs (28 atoms): 283 to 1,391 s each on 32 vCPUs (AMD EPYC, Intel Xeon).", "RPBE relaxation of the crystal, in VASP (1 atoms): 33 s on 16 vCPUs (AMD EPYC).", "RPBE single point of the closed cell, in VASP, 2 runs (28 atoms): 279 to 546 s each on 32 vCPUs (AMD EPYC).", "RPBE single point of a slab, in VASP, 6 runs (28 atoms): 313 to 3,130 s each on 32 vCPUs (AMD EPYC, Intel Xeon).", "RPBE single point of a partly opened cut, in VASP, 3 runs (28 atoms): 412 to 2,354 s each on 32 vCPUs (AMD EPYC).", "r²SCAN+rVV10 single point of the closed cell, in VASP, 2 runs (28 atoms): 389 to 1,114 s each on 32 vCPUs (AMD EPYC, Intel Xeon).", "r²SCAN+rVV10 single point of a slab, in VASP, 5 runs (28 atoms): 949 to 5,414 s each on 32 vCPUs (AMD EPYC, Intel Xeon).", "r²SCAN+rVV10 single point of a partly opened cut, in VASP, 2 runs (28 atoms): 936 to 2,768 s each on 32 vCPUs (Intel Xeon).", "r²SCAN relaxation of the crystal with its guest, in VASP, 2 runs (28 atoms): 2,342 to 2,586 s each on 32 vCPUs (AMD EPYC)."]}